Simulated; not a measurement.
{"series": "Paramagnetic pairs with Sn on a site of Zn in wurtzite ZnO, at the charge +1", "what_changes": "its partner (a small v is a vacancy)", "about": "These values are gathered from the members' own records, and the series may have further members that aren't given here. A pair of members is compared in the methods that have both. The methods disagree on it if two put it in opposite orders, each by more than any stated margin, and it's otherwise too close to tell if one is within that margin. Signs are counted likewise. A percentage is null where the mean size is within the margin. Agreement between methods doesn't show that they're right.", "quantities": [{"quantity": "the principal hyperfine coupling of ¹⁷O, for the shell and along the axis where it's largest in HSE06, in MHz", "methods_and_checks": ["These are calculated by DFT in VASP, in HSE06, a dielectric-dependent PBE0, r²SCAN and PBEsol, all at HSE06's static structure, with no spin–orbit coupling. Even in the hybrids, a small isotropic part can be off by tens of per cent or more for that reason, as each record's tests on radicals show. Each cell has one k-point. For the same spin density a coupling goes as 1/S. Against measured couplings, HSE06's median error in size was 7% for nuclei other than transition-metal guests' own, which passed our check, and 39% for those, which missed it: d³ and d⁵ ions were too small, and the d⁷ and d⁸ ions of Co, Ni and Cu too large."], "members": [{"member": "Mg_Zn, S = 1/2", "note": "its spin is spread widely", "HSE06": -172.0, "DD-PBE0": -169.0, "r²SCAN": -133.0, "PBEsol": -104.0}, {"member": "v_Zn, S = 1/2", "HSE06": -307.0, "DD-PBE0": -301.0, "r²SCAN": -234.0, "PBEsol": -134.0}], "agreement": {"margin": 1.0, "all methods": {"on_each_member's_sign": {"agree": 2, "disagree": 0}, "on_each_pair's_order": {"agree": 1, "disagree": 0}}, "DD-PBE0 against HSE06": {"on_each_member's_sign": {"agree": 2, "disagree": 0}, "on_each_pair's_order": {"agree": 1, "disagree": 0}, "mean_difference": 4.5, "mean_absolute_difference_as_percent_of_the_mean_size": 1.9, "mean_absolute_difference_in_changes_between_members_as_percent_of_their_mean_size": 2.2}, "r²SCAN against HSE06": {"on_each_member's_sign": {"agree": 2, "disagree": 0}, "on_each_pair's_order": {"agree": 1, "disagree": 0}, "mean_difference": 56.0, "mean_absolute_difference_as_percent_of_the_mean_size": 23.4, "mean_absolute_difference_in_changes_between_members_as_percent_of_their_mean_size": 25.2}, "PBEsol against HSE06": {"on_each_member's_sign": {"agree": 2, "disagree": 0}, "on_each_pair's_order": {"agree": 1, "disagree": 0}, "mean_difference": 120.0, "mean_absolute_difference_as_percent_of_the_mean_size": 50.3, "mean_absolute_difference_in_changes_between_members_as_percent_of_their_mean_size": 77.8}}}, {"quantity": "the principal hyperfine coupling of ⁶⁷Zn, for the shell and along the axis where it's largest in HSE06, in MHz", "methods_and_checks": ["These are calculated by DFT in VASP, in HSE06, a dielectric-dependent PBE0, r²SCAN and PBEsol, all at HSE06's static structure, with no spin–orbit coupling. Even in the hybrids, a small isotropic part can be off by tens of per cent or more for that reason, as each record's tests on radicals show. Each cell has one k-point. For the same spin density a coupling goes as 1/S. Against measured couplings, HSE06's median error in size was 7% for nuclei other than transition-metal guests' own, which passed our check, and 39% for those, which missed it: d³ and d⁵ ions were too small, and the d⁷ and d⁸ ions of Co, Ni and Cu too large."], "members": [{"member": "Mg_Zn, S = 1/2", "note": "its spin is spread widely", "HSE06": 18.8, "DD-PBE0": 18.9, "r²SCAN": 18.3, "PBEsol": 15.7}, {"member": "v_Zn, S = 1/2", "HSE06": -23.8, "DD-PBE0": -24.1, "r²SCAN": -25.3, "PBEsol": -19.1}], "agreement": {"margin": 1.0, "all methods": {"on_each_member's_sign": {"agree": 2, "disagree": 0}, "on_each_pair's_order": {"agree": 1, "disagree": 0}}, "DD-PBE0 against HSE06": {"on_each_member's_sign": {"agree": 2, "disagree": 0}, "on_each_pair's_order": {"agree": 1, "disagree": 0}, "mean_difference": -0.1, "mean_absolute_difference_as_percent_of_the_mean_size": 0.9, "mean_absolute_difference_in_changes_between_members_as_percent_of_their_mean_size": 0.9}, "r²SCAN against HSE06": {"on_each_member's_sign": {"agree": 2, "disagree": 0}, "on_each_pair's_order": {"agree": 1, "disagree": 0}, "mean_difference": -1.0, "mean_absolute_difference_as_percent_of_the_mean_size": 4.7, "mean_absolute_difference_in_changes_between_members_as_percent_of_their_mean_size": 2.3}, "PBEsol against HSE06": {"on_each_member's_sign": {"agree": 2, "disagree": 0}, "on_each_pair's_order": {"agree": 1, "disagree": 0}, "mean_difference": 0.8, "mean_absolute_difference_as_percent_of_the_mean_size": 18.3, "mean_absolute_difference_in_changes_between_members_as_percent_of_their_mean_size": 18.3}}}]}